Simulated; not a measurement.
{"subject": "a clean grain boundary", "material": "RuAl (CsCl type)", "boundary": "Σ41 (540)[001] symmetric tilt boundary", "method": "Plane-wave PAW DFT in our DFT code, at 0 K, without vibrations or spin–orbit coupling. The cell is a periodic bicrystal of 140 atoms, with two equivalent boundaries about 17 Å apart. r²SCAN relaxed its atoms (to 0.01 eV/Å, from a shaken start in place of the program's test for saddles) and its third vector, with the other two held at r²SCAN's bulk lattice. The boundary's energy is the bicrystal's excess over the perfect crystal, on the same k-points in the plane. The work of separation is the energy to part one boundary into two faces in the same repeat, so it has no plastic work and no larger reconstruction. The faces are as the cut leaves them, and may keep part of the boundary. r²SCAN relaxed the faces on a coarser mesh, and their energy is on the bicrystal's. The values in PBEsol and RPBE are single points on r²SCAN's structures, scaled evenly to each method's own bulk volume. The bicrystal's mesh has 64 k-points, a Gaussian smearing of 0.15 eV is extrapolated to none, and the smooth cutoff's middle is 450 eV in r²SCAN, 450 eV in PBEsol and 450 eV in RPBE. The search for lower electronic states was on for these energies.", "search": "Potentials only proposed the structures. 5,570 trials, many with annealing, varied the grains' slide and the boundary's number of atoms, in one coincidence cell alone, at the crystal's own composition. Most ran on the learned potential NEP89, and the learned potential PET-MAD ranked the best. The first two searches, which were independent, did not end on the same energy. r²SCAN relaxed 4 candidates, and this is the lowest that ended soundly, or the simplest within 0.003 J/m² plus 0.7% of it. The cut is the weakest that the potential found among 97 flat and wavy ones, with the two weakest compared in r²SCAN.", "lab_check": "Our energies of conducting compounds' boundaries have no lab check, as we found no usable measurement.", "our_tests": "These are of samples from all our crystals. Of 62 boundaries searched again, about three times as long and from other seeds, 4 fell by 3 to 5% in energy and no other by over 1%. In 30, grains 1.7 times as thick changed the energy by 1.3% on average (at most 6.5%), and the excess volume by 0.03 Å (10% of its mean). Relaxing 13 again, with no symmetry and the program's own tolerances and test for saddles, left 12 within 0.5%, while one grain of the other transformed. On six, VASP's r²SCAN was within 3% of our DFT code's in the work of separation, and in the energy within 4%, or 0.003 J/m² for a twin of 0.02.", "doubts": ["Its work of separation is an upper bound, as a larger repeat or a further search may find a weaker cut.", "Some of these results are doubtful; see the notes after them."], "geometry": {"relation": "The upper grain is the lower one turned by 180° about the boundary's normal.", "disorientation_deg": 12.7, "lower_grain's_directions": {"x": "[001]", "y": "[4-50]"}, "r²SCAN_lattice_constants_A": [2.983, 2.983, 2.983], "in_series": ["symmetric tilt about [001], at 77.3° (the tilt angle, which is 0° on (100))"]}, "boundary_energy_J_m2": {"r²SCAN": 1.415, "PBEsol": 1.401, "RPBE": 1.254}, "work_of_separation_J_m2": {"r²SCAN": 3.7, "PBEsol": 3.96, "RPBE": 3.13}, "agreement": "The methods agree on the sign of the boundary's energy, and span 11% of r²SCAN's value. The methods agree on the sign of the work of separation, and span 22% of r²SCAN's value.", "r²SCAN_form": {"about": "A bond joins unlike atoms within 3.23 Å, so any between like atoms go uncounted. An atom is disturbed if its nearest shells, of twelve or more atoms, lie, as a root mean square, over a tenth of the shortest bond from their places in either grain. A hole's radius is the distance from its middle to the nearest nucleus. Counts are for one boundary.", "excess_volume_A3_per_A2": 0.26, "repeat_in_coincidence_cells": 1, "repeat's_area_A2": 57.0, "the_boundary's_plane_is": "no mirror or glide plane", "disturbed_atoms_per_nm2": 24.6, "net_bonds_missing_per_nm2": 10.5, "bonds_cut_in_separation_per_nm2": 24.6, "shortest_distances_A": {"bicrystal": {"Al–Al": 2.71, "Al–Ru": 2.42, "Ru–Ru": 2.35}, "bulk": {"Al–Al": 2.98, "Al–Ru": 2.58, "Ru–Ru": 2.98}}, "roomiest_hole's_radius_A": {"bicrystal": 2.27, "bulk": 1.67}}, "r²SCAN_sites": {"about": "The 12 most disturbed of the boundary's unlike sites, and then the bulk's.", "columns": ["element", "height_over_the_boundary_A", "in_each_repeat", "bonds", "shortest_bond_A", "mean_bond_A", "voronoi_volume_A3", "bader_charge_e", "moment_muB"], "rows": [["Ru", -1.08, 1, 6, 2.6, 2.7, 14.3, -1.3, 0.32], ["Ru", 1.24, 1, 6, 2.54, 2.66, 14.9, -1.46, 0.14], ["Al", 1.86, 1, 6, 2.51, 2.53, 14.7, 1.96, 0.0], ["Al", -1.25, 1, 6, 2.55, 2.59, 15.9, 1.86, 0.0], ["Al", 0.25, 1, 6, 2.42, 2.45, 13.1, 2.09, 0.0], ["Al", 0.53, 1, 8, 2.59, 2.73, 15.8, 1.81, 0.0], ["Al", -3.21, 1, 8, 2.49, 2.57, 12.9, 2.1, 0.0], ["Ru", -2.37, 1, 6, 2.61, 2.66, 15.2, -1.35, 0.43], ["Ru", -1.61, 1, 8, 2.42, 2.56, 13.1, -2.41, 0.0], ["Ru", 2.13, 1, 8, 2.42, 2.53, 12.8, -2.51, 0.0], ["Ru", 0.21, 1, 8, 2.59, 2.65, 14.5, -2.04, 0.0], ["Ru", 0.23, 1, 8, 2.5, 2.54, 12.6, -2.27, 0.0], ["Ru", "bulk", null, 8, 2.58, 2.58, 13.3, -2.12, 0.0], ["Al", "bulk", null, 8, 2.58, 2.58, 13.3, 2.12, 0.0]]}, "r²SCAN_other_forms": [{"repeat_in_coincidence_cells": 1, "boundary_energy_J_m2": 1.437, "excess_volume_A3_per_A2": 0.22}, {"repeat_in_coincidence_cells": 1, "boundary_energy_J_m2": 1.486, "excess_volume_A3_per_A2": 0.26}], "r²SCAN_structure": {"about": "The relaxed bicrystal, in Cartesian Å. One boundary lies at z = 16.56, and the other at about 0.", "cell": [[2.983, 0.0, 0.0], [0.0, 19.101, 0.0], [0.0, 0.0, 33.122]], "atoms": ["Ru 1.49 7.23 0.21", "Al 0.00 5.08 0.22", "Ru 1.49 2.93 0.22", "Ru 1.49 17.86 0.23", "Al 0.00 0.86 0.24", "Al 0.00 15.86 0.25", "Al 0.00 9.32 0.53", "Ru 1.49 11.58 1.24", "Al 0.00 13.54 1.86", "Ru 1.49 15.58 2.13", "Al 0.00 17.73 2.28", "Ru 1.49 0.73 2.32", "Al 0.00 2.86 2.34", "Ru 1.49 4.97 2.37", "Al 0.00 7.07 2.47", "Ru 1.49 9.17 2.76", "Al 0.00 11.19 3.39", "Ru 1.49 13.25 3.85", "Al 0.00 15.36 4.17", "Ru 1.49 17.49 4.30", "Al 0.00 0.52 4.39", "Ru 1.49 2.65 4.45", "Al 0.00 4.76 4.53", "Ru 1.49 6.84 4.70", "Al 0.00 8.88 4.96", "Ru 1.49 10.94 5.49", "Al 0.00 13.03 5.92", "Ru 1.49 15.14 6.19", "Al 0.00 17.26 6.35", "Ru 1.49 0.29 6.45", "Al 0.00 2.42 6.54", "Ru 1.49 4.53 6.67", "Al 0.00 6.61 6.86", "Ru 1.49 8.68 7.16", "Al 0.00 10.75 7.63", "Ru 1.49 12.81 7.99", "Al 0.00 14.91 8.26", "Ru 1.49 17.02 8.41", "Al 0.00 0.05 8.52", "Ru 1.49 2.18 8.63", "Al 0.00 4.29 8.77", "Ru 1.49 6.38 9.02", "Al 0.00 8.45 9.26", "Ru 1.49 10.52 9.76", "Al 0.00 12.59 10.14", "Ru 1.49 14.67 10.34", "Al 0.00 16.78 10.48", "Ru 1.49 18.91 10.59", "Al 0.00 1.94 10.69", "Ru 1.49 4.07 10.87", "Al 0.00 6.15 11.12", "Ru 1.49 8.26 11.38", "Al 0.00 10.32 11.95", "Ru 1.49 12.33 12.29", "Al 0.00 14.43 12.48", "Ru 1.49 16.54 12.57", "Al 0.00 18.67 12.64", "Ru 1.49 1.71 12.74", "Al 0.00 3.83 12.90", "Ru 1.49 5.93 13.25", "Al 0.00 7.95 13.35", "Ru 1.49 9.99 14.19", "Al 0.00 12.10 14.55", "Ru 1.49 14.19 14.62", "Al 0.00 16.31 14.68", "Ru 1.49 18.44 14.71", "Al 0.00 1.48 14.75", "Ru 1.49 3.67 14.95", "Al 0.00 5.77 15.31", "Ru 1.49 7.93 15.48", "Ru 1.49 11.87 16.77", "Al 0.00 14.02 16.78", "Ru 1.49 16.17 16.78", "Ru 1.49 1.24 16.79", "Al 0.00 18.25 16.80", "Al 0.00 3.24 16.81", "Al 0.00 9.78 17.09", "Ru 1.49 7.53 17.80", "Al 0.00 5.56 18.42", "Ru 1.49 3.52 18.70", "Al 0.00 1.37 18.84", "Ru 1.49 18.37 18.88", "Al 0.00 16.24 18.90", "Ru 1.49 14.13 18.93", "Al 0.00 12.03 19.03", "Ru 1.49 9.93 19.32", "Al 0.00 7.91 19.95", "Ru 1.49 5.85 20.41", "Al 0.00 3.74 20.73", "Ru 1.49 1.61 20.86", "Al 0.00 18.58 20.95", "Ru 1.49 16.45 21.01", "Al 0.00 14.34 21.09", "Ru 1.49 12.26 21.26", "Al 0.00 10.22 21.52", "Ru 1.49 8.16 22.05", "Al 0.00 6.07 22.48", "Ru 1.49 3.97 22.75", "Al 0.00 1.84 22.91", "Ru 1.49 18.81 23.01", "Al 0.00 16.68 23.11", "Ru 1.49 14.57 23.23", "Al 0.00 12.49 23.42", "Ru 1.49 10.42 23.72", "Al 0.00 8.35 24.19", "Ru 1.49 6.29 24.56", "Al 0.00 4.20 24.82", "Ru 1.49 2.08 24.97", "Al 0.00 19.05 25.08", "Ru 1.49 16.92 25.19", "Al 0.00 14.81 25.34", "Ru 1.49 12.72 25.58", "Al 0.00 10.65 25.82", "Ru 1.49 8.58 26.32", "Al 0.00 6.51 26.70", "Ru 1.49 4.43 26.90", "Al 0.00 2.32 27.05", "Ru 1.49 0.19 27.15", "Al 0.00 17.16 27.25", "Ru 1.49 15.03 27.43", "Al 0.00 12.95 27.68", "Ru 1.49 10.84 27.94", "Al 0.00 8.78 28.51", "Ru 1.49 6.77 28.86", "Al 0.00 4.67 29.04", "Ru 1.49 2.56 29.13", "Al 0.00 0.43 29.21", "Ru 1.49 17.39 29.31", "Al 0.00 15.27 29.46", "Ru 1.49 13.17 29.81", "Al 0.00 11.15 29.92", "Ru 1.49 9.11 30.75", "Al 0.00 7.00 31.11", "Ru 1.49 4.91 31.18", "Al 0.00 2.79 31.24", "Ru 1.49 0.66 31.27", "Al 0.00 17.62 31.31", "Ru 1.49 15.43 31.52", "Al 0.00 13.33 31.87", "Ru 1.49 11.17 32.04"]}, "notes_on_the_results": {"doubts": ["Few or none of the search's random starts led straight to this form, so a lower one may well exist.", "The grains are distorted even in their middles (an atom's neighbours lie up to 0.18 Å from their places), so the two boundaries interact. ", "Its other forms may differ from it only in their grains' thickness.", "In r²SCAN the bicrystal is spin-polarised.", "In r²SCAN and RPBE the cleaved cell is spin-polarised."]}, "run_times": ["search for the boundary's low forms, on the learned potential NEP89 (in LAMMPS) and the learned potential PET-MAD, 4 runs: 1,330 to 1,781 s each on 16 vCPUs (AMD EPYC).", "r²SCAN relaxation of the bulk, in our DFT code (2 atoms): 21 s on 16 vCPUs (AMD EPYC).", "r²SCAN relaxation of one form of the boundary, with single points of it and of the perfect crystal, in our DFT code, 2 runs (136 to 140 atoms): 255 to 348 s each on 32 vCPUs (AMD EPYC).", "r²SCAN relaxation of one form of the boundary, with single points of it and of the perfect crystal, in our DFT code, 2 runs (128 atoms): 456 to 671 s each on 16 vCPUs (AMD EPYC, Intel Xeon).", "r²SCAN single points of the bicrystal and the perfect crystal, in our DFT code, 3 runs (128 to 140 atoms): 1,355 to 3,054 s each on 32 vCPUs (AMD EPYC).", "search for the weakest cut, on the learned potential PET-MAD (140 atoms): 151 s on 16 vCPUs (AMD EPYC).", "r²SCAN relaxation and single point of the cleaved cell, in our DFT code, 2 runs (140 atoms): 4,349 to 4,912 s each on 32 vCPUs (AMD EPYC).", "PBEsol relaxation of the bulk, in our DFT code (2 atoms): 11 s on 16 vCPUs (AMD EPYC).", "PBEsol single points of the bicrystal and the perfect crystal, in our DFT code (140 atoms): 533 s on 32 vCPUs (AMD EPYC).", "PBEsol single point of the cleaved cell, in our DFT code (140 atoms): 278 s on 32 vCPUs (AMD EPYC).", "RPBE relaxation of the bulk, in our DFT code (2 atoms): 16 s on 16 vCPUs (AMD EPYC).", "RPBE single points of the bicrystal and the perfect crystal, in our DFT code (140 atoms): 560 s on 32 vCPUs (AMD EPYC).", "RPBE single point of the cleaved cell, in our DFT code (140 atoms): 665 s on 32 vCPUs (Intel Xeon)."]}